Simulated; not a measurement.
{"subject": "a clean grain boundary", "material": "TiN (rock salt)", "boundary": "Σ3 (441)/(225)[1-10] asymmetric tilt boundary", "method": "Plane-wave PAW DFT in our DFT code, at 0 K, without vibrations or spin–orbit coupling. The cell is a periodic bicrystal of 152 atoms, with two equivalent boundaries about 14 Å apart. r²SCAN relaxed its atoms (to 0.01 eV/Å, from a shaken start in place of the program's test for saddles) and its third vector, with the other two held at r²SCAN's bulk lattice. The boundary's energy is the bicrystal's excess over the perfect crystal, on the same k-points in the plane. The work of separation is the energy to part one boundary into two faces in 2 times its repeat, so it has no plastic work and no larger reconstruction. The faces are as the cut leaves them, and may keep part of the boundary. They may also be rough, or rebuild within that repeat as they relax. r²SCAN relaxed the faces on a coarser mesh, and their energy is on one as fine as the bicrystal's. Wherever its k-points in the plane aren't the bicrystal's, the work counts from a further single point of the bicrystal on them. The values in PBEsol and RPBE are single points on r²SCAN's structures, scaled evenly to each method's own bulk volume. The bicrystal's mesh has 72 k-points, a Gaussian smearing of 0.15 eV is extrapolated to none, and the smooth cutoff's middle is 510 eV in r²SCAN, 480 eV in PBEsol and 480 eV in RPBE. The search for lower electronic states was on for these energies.", "search": "Potentials only proposed the structures. 1,478 trials, many with annealing, varied the grains' slide and the boundary's number of atoms, in one coincidence cell alone, at the crystal's own composition. Most ran on the learned potential NEP89, and the learned potential PET-MAD ranked the best. The first two searches, which were independent, ended on the same energy. r²SCAN relaxed 3 candidates, and this is the lowest that ended soundly, or the simplest within 0.003 J/m² plus 0.7% of it. The cut is the weaker in r²SCAN of the two weakest that the potential found in 783 trials, in the boundary's own repeat and a larger one. It tried flat and wavy cuts, and others from annealing which side each atom goes to, on a fitted count of broken bonds.", "lab_check": "Our energies of conducting compounds' boundaries have no lab check, as we found no usable measurement.", "our_tests": "These are of samples from all our crystals. Of 62 boundaries searched again, about three times as long and from other seeds, 4 fell by 3 to 5% in energy and no other by over 1%. In 30, grains 1.7 times as thick changed the energy by 1.3% on average (at most 6.5%), and the excess volume by 0.03 Å (10% of its mean). Relaxing 13 again, with no symmetry and the program's own tolerances and test for saddles, left 12 within 0.5%, while one grain of the other transformed. On six, VASP's r²SCAN was within 3% of our DFT code's in the work of separation, and in the energy within 4%, or 0.003 J/m² for a twin of 0.02.", "doubts": ["Its work of separation is an upper bound, as a larger repeat or a further search may find a weaker cut."], "geometry": {"disorientation_deg": 60, "lower_grain's_directions": {"x": "[1-10]", "y": "[11-8]"}, "r²SCAN_lattice_constants_A": [4.232, 4.232, 4.232], "in_series": ["the misorientation of the (111) twin, on other planes through [1-10], at 25.2° (the plane's inclination to (111))"]}, "boundary_energy_J_m2": {"r²SCAN": 1.471, "PBEsol": 1.553, "RPBE": 1.258}, "work_of_separation_J_m2": {"r²SCAN": 4.16, "PBEsol": 4.29, "RPBE": 3.09}, "agreement": "The methods agree on the sign of the boundary's energy, and span 20% of r²SCAN's value. The methods agree on the sign of the work of separation, and span 29% of r²SCAN's value.", "r²SCAN_plain_faces": {"about": "r²SCAN relaxed the perfect crystal's slab, 14 Å thick or more and in its smallest repeat, at the flat cut on this plane that the potential found weakest. Where the grains' planes differ, it's the mean of their two slabs. The work to those faces is the work of that cleaving less the boundary's energy.", "work_of_cleaving_the_perfect_crystal_J_m2": 5.84, "work_of_separation_to_those_faces_J_m2": 4.36}, "r²SCAN_form": {"about": "A bond joins unlike atoms within 2.64 Å, so any between like atoms go uncounted. An atom is disturbed if its nearest shells, of twelve or more atoms, lie, as a root mean square, over a tenth of the shortest bond from their places in either grain. A hole's radius is the distance from its middle to the nearest nucleus. Counts are for one boundary.", "excess_volume_A3_per_A2": 0.36, "repeat_in_coincidence_cells": 1, "repeat's_area_A2": 51.4, "the_boundary's_plane_is": "no mirror or glide plane", "disturbed_atoms_per_nm2": 50.5, "net_bonds_missing_per_nm2": 11.7, "bonds_cut_in_separation_per_nm2": 25.3, "shortest_distances_A": {"bicrystal": {"N–N": 2.57, "N–Ti": 1.96, "Ti–Ti": 2.88}, "bulk": {"N–N": 2.99, "N–Ti": 2.12, "Ti–Ti": 2.99}}, "roomiest_hole's_radius_A": {"bicrystal": 2.01, "bulk": 1.83}}, "r²SCAN_sites": {"about": "The 12 most disturbed of the boundary's unlike sites, and then the bulk's.", "columns": ["element", "height_over_the_boundary_A", "in_each_repeat", "bonds", "shortest_bond_A", "mean_bond_A", "voronoi_volume_A3", "bader_charge_e"], "rows": [["N", -0.17, 1, 4, 1.97, 2.01, 11.6, -1.6], ["Ti", -1.24, 1, 6, 2.12, 2.16, 10.3, 1.67], ["Ti", -0.15, 1, 6, 2.13, 2.16, 10.2, 1.67], ["Ti", 0.95, 1, 6, 2.14, 2.15, 10.2, 1.67], ["Ti", 2.02, 1, 5, 2.12, 2.13, 11.6, 1.47], ["N", -0.47, 1, 6, 2.07, 2.14, 9.7, -1.84], ["N", 0.53, 1, 6, 2.05, 2.12, 9.4, -1.83], ["Ti", -2.38, 1, 5, 2.05, 2.1, 10.9, 1.59], ["Ti", 0.14, 1, 4, 1.97, 2.06, 12.4, 1.5], ["N", -2.05, 1, 4, 1.96, 2.03, 12.2, -1.62], ["Ti", 1.58, 1, 6, 2.0, 2.12, 9.4, 1.97], ["Ti", -1.54, 1, 6, 1.96, 2.12, 9.5, 1.99], ["Ti", "bulk", null, 6, 2.12, 2.12, 9.5, 1.83], ["N", "bulk", null, 6, 2.12, 2.12, 9.5, -1.83]]}, "r²SCAN_other_forms": [{"repeat_in_coincidence_cells": 1, "boundary_energy_J_m2": 1.476, "excess_volume_A3_per_A2": 0.36}, {"repeat_in_coincidence_cells": 1, "boundary_energy_J_m2": 1.497, "excess_volume_A3_per_A2": 0.4}], "r²SCAN_structure": {"about": "The relaxed bicrystal, in Cartesian Å. One boundary lies at z = 14.36, and the other at about 0.", "cell": [[2.993, 0.0, 0.0], [0.0, 17.191, 0.0], [0.0, 3.366, 28.72]], "atoms": ["Ti 0.75 5.02 0.12", "Ti 0.75 10.57 0.31", "Ti 2.24 17.17 0.60", "N 0.75 8.63 0.62", "N 2.24 3.73 0.93", "N 2.24 15.04 1.03", "Ti 2.24 12.95 1.31", "N 2.24 10.85 1.67", "Ti 0.75 2.32 1.69", "Ti 2.24 8.51 1.99", "N 0.75 17.36 2.12", "Ti 0.75 15.27 2.46", "N 2.24 6.61 2.50", "N 0.75 13.17 2.81", "Ti 2.24 4.59 2.83", "Ti 0.75 11.07 3.15", "N 2.24 2.46 3.22", "N 0.75 8.96 3.48", "Ti 2.24 0.42 3.55", "Ti 0.75 6.88 3.89", "N 2.24 15.52 3.92", "N 0.75 4.82 4.27", "Ti 2.24 13.41 4.30", "N 2.24 11.31 4.63", "Ti 0.75 2.75 4.65", "Ti 2.24 9.22 4.99", "N 0.75 0.66 5.02", "N 2.24 7.16 5.39", "Ti 0.75 15.76 5.40", "Ti 2.24 5.09 5.74", "N 0.75 13.67 5.75", "Ti 0.75 11.58 6.09", "N 2.24 3.01 6.13", "N 0.75 9.50 6.47", "Ti 2.24 0.91 6.51", "N 2.24 16.02 6.86", "Ti 0.75 7.43 6.87", "Ti 2.24 13.93 7.20", "N 0.75 5.35 7.23", "N 2.24 11.84 7.58", "Ti 0.75 3.27 7.61", "Ti 2.24 9.76 7.94", "N 0.75 1.18 7.96", "Ti 0.75 16.28 8.31", "N 2.24 7.69 8.34", "N 0.75 14.19 8.69", "Ti 2.24 5.61 8.73", "N 2.24 3.52 9.06", "Ti 0.75 12.10 9.08", "Ti 2.24 1.43 9.42", "N 0.75 10.03 9.42", "N 2.24 16.53 9.79", "Ti 0.75 7.97 9.82", "Ti 2.24 14.44 10.17", "N 0.75 5.88 10.19", "Ti 0.75 3.78 10.51", "N 2.24 12.37 10.54", "N 0.75 1.68 10.89", "Ti 2.24 10.32 10.93", "Ti 0.75 16.77 11.26", "N 2.24 8.24 11.34", "N 0.75 14.73 11.59", "Ti 2.24 6.12 11.67", "Ti 0.75 12.60 11.98", "N 2.24 4.02 12.01", "N 0.75 10.58 12.31", "Ti 2.24 1.92 12.35", "N 2.24 17.02 12.69", "Ti 0.75 8.68 12.82", "Ti 2.24 14.87 13.12", "N 0.75 6.34 13.15", "Ti 0.75 4.24 13.51", "N 0.75 2.15 13.79", "N 0.75 13.47 13.89", "N 2.24 8.56 14.19", "Ti 0.75 17.21 14.21", "Ti 2.24 6.62 14.50", "Ti 2.24 12.17 14.70", "N 2.24 4.46 14.89", "N 2.24 15.85 15.00", "Ti 2.24 2.33 15.31", "N 0.75 10.94 15.37", "Ti 0.75 14.53 15.66", "Ti 2.24 9.53 15.94", "N 0.75 18.19 16.11", "Ti 0.75 4.65 16.38", "N 2.24 13.24 16.42", "N 0.75 8.36 16.80", "Ti 2.24 16.89 16.80", "N 2.24 3.34 17.20", "Ti 0.75 11.94 17.22", "Ti 2.24 7.08 17.53", "N 0.75 15.60 17.54", "Ti 0.75 19.25 17.90", "N 2.24 10.66 17.91", "N 0.75 5.73 18.21", "Ti 2.24 14.30 18.29", "Ti 0.75 9.39 18.63", "N 2.24 17.95 18.64", "Ti 2.24 4.43 18.95", "N 0.75 13.01 19.04", "N 2.24 8.06 19.34", "Ti 0.75 16.65 19.41", "N 0.75 3.12 19.73", "Ti 2.24 11.72 19.77", "Ti 0.75 6.76 20.07", "N 2.24 15.35 20.12", "N 0.75 10.42 20.50", "Ti 2.24 19.00 20.50", "N 2.24 5.45 20.82", "Ti 0.75 14.05 20.86", "Ti 2.24 9.10 21.20", "N 0.75 17.70 21.23", "Ti 0.75 4.16 21.58", "N 2.24 12.76 21.61", "N 0.75 7.80 21.92", "Ti 2.24 16.40 21.96", "N 2.24 2.86 22.31", "Ti 0.75 11.46 22.34", "Ti 2.24 6.50 22.68", "N 0.75 15.10 22.72", "N 2.24 10.14 23.04", "Ti 0.75 18.75 23.04", "N 0.75 5.21 23.41", "Ti 2.24 13.80 23.46", "Ti 0.75 8.84 23.77", "N 2.24 17.44 23.81", "Ti 2.24 3.91 24.13", "N 0.75 12.49 24.19", "N 2.24 7.55 24.50", "Ti 0.75 16.13 24.58", "N 0.75 19.80 24.89", "Ti 2.24 11.17 24.90", "Ti 0.75 6.25 25.24", "N 2.24 14.83 25.33", "N 0.75 9.90 25.63", "Ti 2.24 18.50 25.64", "N 2.24 4.96 26.00", "Ti 0.75 13.48 26.01", "Ti 2.24 8.62 26.31", "N 0.75 17.22 26.33", "Ti 0.75 3.67 26.73", "N 2.24 12.19 26.73", "N 0.75 7.32 27.11", "Ti 2.24 15.90 27.16", "N 2.24 19.56 27.43", "Ti 0.75 11.03 27.60", "Ti 2.24 6.03 27.87", "N 2.24 9.62 28.16", "Ti 0.75 18.23 28.23", "N 0.75 4.71 28.53", "N 0.75 16.10 28.65"]}, "notes_on_the_results": {"doubts": ["In r²SCAN, PBEsol and RPBE the cleaved cell is spin-polarised."]}, "run_times": ["search for the boundary's low forms, on the learned potential NEP89 (in LAMMPS) and the learned potential PET-MAD, 2 runs: 1,527 to 1,550 s each on 16 vCPUs (AMD EPYC, Intel Xeon).", "r²SCAN relaxation of the bulk, in our DFT code (2 atoms): 16 s on 16 vCPUs (AMD EPYC).", "r²SCAN relaxation of one form of the boundary, with single points of it and of the perfect crystal, in our DFT code, 3 runs (152 to 154 atoms): 301 to 1,113 s each on 32 vCPUs (AMD EPYC, AMD EPYC 9755, Intel Xeon).", "r²SCAN single points of the bicrystal and the perfect crystal, in our DFT code (78 atoms): 4,360 s on 32 vCPUs (Intel Xeon).", "search for the weakest cut, on the learned potential PET-MAD, 2 runs (152 to 304 atoms): 57 to 296 s each on 16 vCPUs (AMD EPYC, Intel Xeon).", "r²SCAN relaxation and single point of the cleaved cell, in our DFT code, 2 runs (152 atoms): 8,683 to 13,632 s each on 32 vCPUs (AMD EPYC 9755, Intel Xeon).", "search for the weakest cut, by annealing on broken bonds and then on the learned potential PET-MAD, 2 runs (152 to 304 atoms): 248 to 609 s each on 16 vCPUs (AMD EPYC).", "r²SCAN relaxation and single point of the cleaved cell, in our DFT code, 3 runs (78 to 304 atoms): 142 to 844 s each on one H100.", "r²SCAN single point of the bicrystal, on the k-points of its wider cleaved cell, in our DFT code (152 atoms): 57 s on one H100.", "PBEsol relaxation of the bulk, in our DFT code (2 atoms): 14 s on 16 vCPUs (AMD EPYC).", "PBEsol single points of the bicrystal and the perfect crystal, in our DFT code (78 atoms): 95 s on one H100.", "PBEsol single point of the cleaved cell, in our DFT code (304 atoms): 186 s on one H100.", "PBEsol single point of the bicrystal, on the k-points of its wider cleaved cell, in our DFT code (152 atoms): 25 s on one H100.", "RPBE relaxation of the bulk, in our DFT code (2 atoms): 17 s on 16 vCPUs (AMD EPYC).", "RPBE single points of the bicrystal and the perfect crystal, in our DFT code (78 atoms): 98 s on one H100.", "RPBE single point of the cleaved cell, in our DFT code (304 atoms): 144 s on one H100.", "RPBE single point of the bicrystal, on the k-points of its wider cleaved cell, in our DFT code (152 atoms): 27 s on one H100.", "r²SCAN single points of the bicrystal and the perfect crystal, in our DFT code, 2 runs (152 to 154 atoms): 156 to 159 s each on one H100.", "search for the perfect crystal's weakest flat cut, on the learned potential PET-MAD (78 atoms): 40 s on 8 vCPUs (AMD EPYC).", "r²SCAN relaxation and single point of the cleaved cell, in our DFT code (78 atoms): 3,159 s on 16 vCPUs (Intel Xeon)."]}